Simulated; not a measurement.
{"series": "Adsorption of NHx on amorphous HfO₂ with 6.7 F per nm²", "what_changes": "the number of H", "about": "These values are gathered from the members' own records, and the series may have further members that aren't given here. A pair of members is compared in the methods that have both. The methods disagree on it if two put it in opposite orders, each by more than any stated margin, and it's otherwise too close to tell if one is within that margin. Signs are counted likewise. A percentage is null where the mean size is within the margin. Agreement between methods doesn't show that they're right.", "quantities": [{"quantity": "adsorption energy, in eV", "methods_and_checks": ["Plane-wave PAW DFT, with one adsorbate in a periodic slab's cell. A learned potential proposed the poses, r²SCAN+rVV10 relaxed the best, and the other functionals took its lowest structure, which they relaxed again on metals and left as it was elsewhere, so another form may be lower in them. Each value is for the lowest structure found in which the adsorbate stays whole, counted from the clean slab and the free adsorbate, and is negative for binding. A member that reacted in every start, or in effect in its lowest structure, is missing. Reactions weren't searched for and no barrier was calculated, so a member with no remark on a lower product may be only metastable too. Members can also differ in their cell, as each one's coverage shows, and unlike surfaces in their slab's thickness and in how fully they're ended."], "members": [{"member": "N", "note": "0.8 per nm²; N bonded to the surface's Hf at 2.15 Å, with 1 Hf–O and 1 Hf–F bonds of the slab opened, reaching below the outermost atoms; counted from a metastable form of the clean slab; its class is unchecked against measurements", "r²SCAN+rVV10": -1.63, "rev-vdW-DF2": -1.94, "RPBE-D3": -1.78, "HSE06-D3": -1.71, "ωB97M-V": -1.43}, {"member": "NH2", "note": "0.8 per nm²; N bonded to the surface's Hf at 2.31 Å, with 1 Hf–F bond of the slab opened; counted from a metastable form of the clean slab; its class is unchecked against measurements", "r²SCAN+rVV10": -1.36, "rev-vdW-DF2": -1.23, "RPBE-D3": -1.15, "HSE06-D3": -1.31, "ωB97M-V": -1.29}, {"member": "NH3", "note": "0.8 per nm²; N bonded to the surface's Hf at 2.33 Å, hydrogen-bonded, with 1 Hf–F bond of the slab opened; counted from a metastable form of the clean slab; its class is unchecked against measurements", "r²SCAN+rVV10": -1.63, "rev-vdW-DF2": -1.47, "RPBE-D3": -1.43, "HSE06-D3": -1.61, "ωB97M-V": -1.58}], "agreement": {"margin": 0.05, "all methods": {"on_each_member's_sign": {"agree": 3, "disagree": 0}, "on_each_pair's_order": {"agree": 2, "disagree": 1}}, "rev-vdW-DF2 against r²SCAN+rVV10": {"on_each_member's_sign": {"agree": 3, "disagree": 0}, "on_each_pair's_order": {"agree": 2, "disagree": 0, "too_close_to_tell": 1}, "mean_difference": -0.00667, "mean_absolute_difference_as_percent_of_the_mean_size": 13.0, "mean_absolute_difference_in_changes_between_members_as_percent_of_their_mean_size": 174.1}, "RPBE-D3 against r²SCAN+rVV10": {"on_each_member's_sign": {"agree": 3, "disagree": 0}, "on_each_pair's_order": {"agree": 2, "disagree": 0, "too_close_to_tell": 1}, "mean_difference": 0.0867, "mean_absolute_difference_as_percent_of_the_mean_size": 12.1, "mean_absolute_difference_in_changes_between_members_as_percent_of_their_mean_size": 133.3}, "HSE06-D3 against r²SCAN+rVV10": {"on_each_member's_sign": {"agree": 3, "disagree": 0}, "on_each_pair's_order": {"agree": 2, "disagree": 0, "too_close_to_tell": 1}, "mean_difference": -0.00333, "mean_absolute_difference_as_percent_of_the_mean_size": 3.2, "mean_absolute_difference_in_changes_between_members_as_percent_of_their_mean_size": 48.1}, "ωB97M-V against r²SCAN+rVV10": {"on_each_member's_sign": {"agree": 3, "disagree": 0}, "on_each_pair's_order": {"agree": 2, "disagree": 0, "too_close_to_tell": 1}, "mean_difference": 0.107, "mean_absolute_difference_as_percent_of_the_mean_size": 6.9, "mean_absolute_difference_in_changes_between_members_as_percent_of_their_mean_size": 55.6}}}]}